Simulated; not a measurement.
{"material": "Fdd2 Ba₃P₄(010) on Cmcm CaPtO₃(010)", "family": "junctions of semiconductors and insulators", "design": {"substrate": "CaPtO3", "film": "Ba3P4", "fit": 1}, "method": "One abrupt interface between two stoichiometric slabs in vacuum, at 0 K, with the film strained to the substrate. Indices are on the axes of each space group's standard setting. Each crystal was relaxed beforehand in r²SCAN+rVV10 in VASP. The learned potential PET-MAD ranked its faces and endings, and with D3 chose the arrangement, and but for magnetic metals and some other magnets set the film's thinning and inner displacements and each slab's far face, which DFT holds as they are. r²SCAN+rVV10 in our DFT code (PAW, 480 eV, dipole correction) relaxed up to 6 Å on each side of the interface, and the same atoms of each slab alone, for up to three pairs of endings. The values are those of the pair with the highest work of separation less the cost of its two cuts, which is the potential's less what the bare slabs gain in DFT. Band edges are those of the unstrained bulk crystals in HSE06, plus any spin–orbit shift from r²SCAN in VASP, lined up by the atoms' potentials in each slab's middle, and followed to the interface along any field there.", "check_against_measurements": {"summary": "The valence offsets were compared with published measurements on 103 pairs, whatever face was measured, and the conduction offsets on 40, many of them derived from measured gaps. They were 0.91 and 0.93 eV off (root mean square). Half of the valence offsets were within 0.38 eV, but 19 missed by over 1 eV, and the worst by 3.9 eV. Sorted afterwards, those with a face that is said to be made neutral by a partly filled plane, or with a warning of a field, did no better than predicting no change, and those with a gap of over 6 eV were about 1.2 eV off. The work and the dipole are unchecked. About a fifth of the library was added after this comparison: most of its magnets, ordered alloys and semimetals, every crystal of over 24 atoms, and those with Pr, Nd or a noble gas.", "properties": {"valence offset": {"bar": "missed, with a mean error in a change of 0.92 eV, against a bar of 0.35 and 1.76 for predicting no change", "least_change_taken_as_resolved": "0.95 eV"}, "conduction offset": {"bar": "missed, with a mean error in a change of 0.70 eV, against a bar of 0.35 and 1.42 for predicting no change", "least_change_taken_as_resolved": "0.95 eV"}}}, "known_limit": "Our DFT code often warns that a k-mesh, which is shifted off Γ, lacks the crystal's symmetry. For 107 bulk crystals with that warning, the HSE06 gaps were within 0.1 eV of VASP's. Its effect on the slabs is untested.", "warnings": ["Nothing tests how far the two crystals would react in time, or whether this interface could be grown. Other faces, endings or oxygen contents can give very different values."], "caution": "Some of these results are doubtful; see the notes after them.", "substrate": {"formula": "CaPtO3", "space_group": "Cmcm", "lattice_lengths_A": [3.142, 9.849, 7.357], "face": "(010)", "cells_in_the_ending": 1, "outer_planes_before_relaxing": "O, Pt at 1.3 Å, O at 2.1 Å, O at 2.5 Å (the cut goes through a plane of O₂, and leaves it partly filled, with O)", "on_the_relaxed_bare_face": "each element's outermost atom lies at a depth of 0.0 Å for O, 1.2 Å for Pt and 3.6 Å for Ca", "hse06_gap_eV": 3.11, "r2scan_rvv10_gap_without_spin_orbit_coupling_eV": 1.64, "spin_orbit_coupling_included": true, "bare_ionisation_energy_eV": 9.02, "bare_electron_affinity_eV": 5.91}, "film": {"formula": "Ba3P4", "space_group": "Fdd2", "lattice_lengths_A": [14.824, 18.217, 6.184], "face": "(010)", "cells_in_the_ending": 1, "outer_planes_before_relaxing": "BaP, BaP₂ at 1.5 Å, BaP at 2.9 Å", "on_the_relaxed_bare_face": "each element's outermost atom lies at a depth of 0.0 Å for Ba and 0.1 Å for P", "note": "The lattice lengths are the unstrained crystal's, and the bare levels the strained film's.", "hse06_gap_eV": 1.07, "r2scan_rvv10_gap_without_spin_orbit_coupling_eV": 0.64, "spin_orbit_coupling_included": true, "bare_ionisation_energy_eV": 3.39, "bare_electron_affinity_eV": 2.32}, "fit": "1 cell of Ba₃P₄(010) on 2 of CaPtO₃(010), with [001] along [100], in 46.2 Å² and 135 atoms; the film is strained by +1.6% and −0.7% in the plane and −0.3% along its normal", "values": {"valence_offset_eV": 1.18, "conduction_offset_eV": -0.86, "work_of_separation_J_per_m2": 2.7, "shortest_distance_across_A": 1.7, "interface_dipole_eV": -4.45, "alignment": "straddling (type I), with the lower conduction edge in Ba₃P₄ and the higher valence edge in Ba₃P₄"}, "standard_errors": {}, "definitions": {"valence_offset_eV": "The film's valence edge less the substrate's.", "conduction_offset_eV": "The film's conduction edge less the substrate's.", "work_of_separation_J_per_m2": "The energy to part the interface into two relaxed slabs, with the film still strained.", "shortest_distance_across_A": "The shortest distance between an atom of the substrate and one of the film.", "interface_dipole_eV": "How far joining raises the film's levels against the substrate's, from where a common vacuum level puts them."}, "search": ["the learned potential PET-MAD, with D3's dispersion, relaxed 32 placings of 3 pairs of endings, and has a work of separation of 2.60 J/m² for this one", "CaPtO₃ ends, before relaxing and in one cell of its face, in O, Pt at 1.3 Å, O at 2.1 Å, O at 2.5 Å (the cut goes through a plane of O₂, and leaves it partly filled, with O)", "Ba₃P₄ ends, before relaxing and in one cell of its face, in BaP, BaP₂ at 1.5 Å, BaP at 2.9 Å"], "other_endings": ["in the same DFT with CaPtO₃ ending in Ca, O₂ at 1.2 Å, O at 1.7 Å, Pt₂ at 2.5 Å (the cut goes through a plane of Ca₂, and leaves it partly filled, with Ca), which ranks 0.83 J/m² behind: valence offset +1.43 eV, conduction offset −0.61 eV, dipole +2.00 eV and work of separation 1.82 J/m², with a bare ionisation energy of 2.81 eV for CaPtO₃ and Ba–O nearest across (its joined cell's furthest atom, of Ba, moved 1.05 Å; less sure, for a field in a slab and states deep in a bare slab's gap)", "in the same DFT with CaPtO₃ ending in Ca, O₂ at 1.2 Å, O at 1.6 Å, Pt₂ at 2.5 Å (the cut goes through a plane of Ca₂, and leaves it partly filled, with Ca), which ranks 1.03 J/m² behind: valence offset +1.63 eV, conduction offset −0.41 eV, dipole +1.33 eV and work of separation 1.71 J/m², with a bare ionisation energy of 3.69 eV for CaPtO₃ and Ba–O nearest across (its joined cell's furthest atom, of Ba, moved 1.09 Å; less sure, for states deep in a bare slab's gap)"], "bonding": "shortest distance across 1.70 Å (P–O, the film's atom first); contacts within 1.17 times their covalent radii and 0.7 Å of both atoms' shortest: P–O 2.2 per nm² at 1.70 Å, Ba–O 6.5 per nm² at 2.41–2.48 Å, P–Pt 2.2 per nm² at 2.47 Å", "structure": {"cell_A": [[-6.284, 0.0, 0.0], [-3.142, -7.357, 0.0], [0.0, 0.0, 61.44]], "symbols": "O Pt O O Ca Ca O O O Pt Pt O O O Ca Ca O O O Pt Pt O O O Ca Ca O O O Pt Pt O O O Ca Ca O O O Pt Pt O O O Ca Ca O O Pt O O Pt O O Ca Ca O O O Pt Pt O O O Ca Ca O O O Pt Pt O O O Ca Ca O O O Pt Pt O O O Ca Ca O O O Pt Pt O O O Ca Ca O O Pt O Ba P P Ba P P Ba Ba P P Ba P P Ba Ba P P Ba P P Ba Ba P P Ba P P Ba Ba P P Ba P P Ba", "substrate_atoms": 100, "positions_from_the_learned_potential_A": [[-3.14, -3.4, 6.68], [-4.71, -3.55, 7.83], [-4.71, -1.85, 8.78], [-6.28, -4.15, 9.11], [-4.71, -5.35, 10.35], [-6.28, -1.95, 10.32], [-4.71, -0.29, 11.43], [-4.71, -3.32, 11.54], [-6.29, -5.51, 11.95], [-6.28, -3.67, 12.79], [-6.28, -7.35, 12.74], [-6.28, -1.84, 13.57], [-4.71, -7.01, 14.03], [-4.71, -4.03, 14.03], [-3.14, -5.52, 15.21], [-4.71, -1.84, 15.23], [-6.28, -0.35, 16.41], [-6.28, -3.33, 16.41], [-4.71, -5.52, 16.86], [-4.71, -3.68, 17.68], [-1.57, 0.0, 17.68], [-4.71, -1.84, 18.5], [-6.28, -7.01, 18.95], [-6.28, -4.03, 18.95], [-4.71, -5.52, 20.13], [-6.28, -1.84, 20.16], [-4.71, -0.35, 21.34], [-4.71, -3.33, 21.34], [-6.28, -5.52, 21.79], [-6.28, -3.68, 22.61], [-3.14, 0.0, 22.61], [-6.28, -1.84, 23.42], [-4.71, -7.01, 23.88], [-4.71, -4.03, 23.88], [-3.14, -5.52, 25.06], [-4.71, -1.84, 25.08], [-6.28, -0.35, 26.26], [-6.28, -3.33, 26.26], [-4.71, -5.52, 26.71], [-4.71, -3.67, 27.52], [-1.56, -0.0, 27.52], [-4.77, -1.84, 28.34], [-3.12, -7.03, 28.79], [-3.12, -3.96, 28.84], [-4.51, -5.58, 29.92], [-6.26, -2.07, 30.07], [-4.77, -0.78, 31.39], [-2.98, -5.56, 31.54], [-6.38, -7.36, 32.43], [-4.83, -6.57, 33.55], [-6.28, -3.4, 6.68], [-1.57, -3.55, 7.83], [-1.57, -1.85, 8.78], [-3.14, -4.15, 9.11], [-7.86, -5.35, 10.35], [-3.14, -1.95, 10.32], [-1.57, -0.29, 11.43], [-1.57, -3.32, 11.54], [-3.14, -5.51, 11.95], [-3.14, -3.67, 12.79], [-3.14, -7.35, 12.74], [-3.14, -1.84, 13.57], [-7.86, -7.01, 14.03], [-7.86, -4.03, 14.03], [-6.28, -5.52, 15.21], [-1.57, -1.84, 15.23], [-3.14, -0.35, 16.41], [-3.14, -3.33, 16.41], [-7.86, -5.52, 16.86], [-7.86, -3.68, 17.68], [-4.71, 0.0, 17.68], [-1.57, -1.84, 18.5], [-3.14, -7.01, 18.95], [-3.14, -4.03, 18.95], [-7.86, -5.52, 20.13], [-3.14, -1.84, 20.16], [-1.57, -0.35, 21.34], [-1.57, -3.33, 21.34], [-3.14, -5.52, 21.79], [-3.14, -3.68, 22.61], [0.0, 0.0, 22.61], [-3.14, -1.84, 23.42], [-7.86, -7.01, 23.88], [-7.86, -4.03, 23.88], [-6.28, -5.52, 25.06], [-1.57, -1.84, 25.08], [-3.14, -0.35, 26.26], [-3.14, -3.33, 26.26], [-7.86, -5.52, 26.71], [-7.85, -3.68, 27.52], [-7.86, -7.34, 27.53], [-1.53, -1.85, 28.35], [-6.28, -6.98, 28.8], [-6.31, -4.05, 28.74], [-7.48, -5.43, 30.26], [-3.15, -1.66, 29.84], [-1.64, -0.52, 31.22], [-5.67, -4.07, 31.2], [-0.07, -0.09, 32.48], [-7.92, -6.81, 33.59], [-7.09, -4.75, 54.76], [-3.94, -5.91, 54.7], [-5.27, -7.1, 53.38], [-5.37, -0.75, 53.13], [-2.14, -2.02, 53.41], [-7.06, -3.18, 52.01], [-3.86, -4.43, 51.83], [-2.23, -0.82, 50.28], [-8.6, -6.82, 50.18], [-3.7, -5.72, 48.83], [-6.87, -4.57, 48.77], [-3.71, -3.42, 48.7], [-2.32, -2.31, 47.38], [-5.38, -0.97, 47.3], [-3.81, -4.65, 45.7], [-7.03, -5.99, 45.62], [-8.43, -7.1, 44.29], [-2.16, -0.89, 44.23], [-5.28, -2.04, 44.16], [-3.89, -3.15, 42.83], [-6.96, -4.49, 42.76], [-5.38, -0.81, 41.16], [-5.46, -6.83, 41.08], [-6.85, -5.72, 39.75], [-3.73, -4.57, 39.69], [-6.86, -3.42, 39.62], [-5.45, -2.31, 38.34], [-2.16, -0.93, 38.31], [-6.92, -4.43, 36.31], [-3.85, -5.7, 36.48], [-5.14, -6.83, 35.19], [-5.08, -0.76, 35.59], [-1.92, -1.68, 35.21], [-6.92, -2.25, 33.54], [-4.04, -3.89, 32.99]], "relaxed_positions_A": [[-3.14, -3.4, 6.68], [-4.71, -3.55, 7.83], [-4.71, -1.85, 8.78], [-6.28, -4.15, 9.11], [-4.71, -5.35, 10.35], [-6.28, -1.95, 10.32], [-4.71, -0.29, 11.43], [-4.71, -3.32, 11.54], [-6.29, -5.51, 11.95], [-6.28, -3.67, 12.79], [-6.28, -7.35, 12.74], [-6.28, -1.84, 13.57], [-4.71, -7.01, 14.03], [-4.71, -4.03, 14.03], [-3.14, -5.52, 15.21], [-4.71, -1.84, 15.23], [-6.28, -0.35, 16.41], [-6.28, -3.33, 16.41], [-4.71, -5.52, 16.86], [-4.71, -3.68, 17.68], [-1.57, 0.0, 17.68], [-4.71, -1.84, 18.5], [-6.28, -7.01, 18.95], [-6.28, -4.03, 18.95], [-4.71, -5.52, 20.13], [-6.28, -1.84, 20.16], [-4.71, -0.35, 21.34], [-4.71, -3.33, 21.34], [-6.28, -5.52, 21.79], [-6.28, -3.68, 22.61], [-3.14, 0.0, 22.61], [-6.28, -1.84, 23.42], [-4.71, -7.01, 23.88], [-4.71, -4.03, 23.88], [-3.14, -5.52, 25.06], [-4.71, -1.84, 25.08], [-6.28, -0.35, 26.26], [-6.28, -3.33, 26.26], [-4.71, -5.52, 26.71], [-4.71, -3.68, 27.53], [-1.56, -0.0, 27.53], [-4.76, -1.84, 28.34], [-3.12, -7.03, 28.78], [-3.11, -3.98, 28.83], [-4.46, -5.59, 29.95], [-6.25, -2.06, 30.08], [-4.76, -0.75, 31.36], [-2.93, -5.58, 31.54], [-6.38, -7.35, 32.41], [-4.8, -6.55, 33.54], [-6.28, -3.4, 6.68], [-1.57, -3.55, 7.83], [-1.57, -1.85, 8.78], [-3.14, -4.15, 9.11], [-7.86, -5.35, 10.35], [-3.14, -1.95, 10.32], [-1.57, -0.29, 11.43], [-1.57, -3.32, 11.54], [-3.14, -5.51, 11.95], [-3.14, -3.67, 12.79], [-3.14, -7.35, 12.74], [-3.14, -1.84, 13.57], [-7.86, -7.01, 14.03], [-7.86, -4.03, 14.03], [-6.28, -5.52, 15.21], [-1.57, -1.84, 15.23], [-3.14, -0.35, 16.41], [-3.14, -3.33, 16.41], [-7.86, -5.52, 16.86], [-7.86, -3.68, 17.68], [-4.71, 0.0, 17.68], [-1.57, -1.84, 18.5], [-3.14, -7.01, 18.95], [-3.14, -4.03, 18.95], [-7.86, -5.52, 20.13], [-3.14, -1.84, 20.16], [-1.57, -0.35, 21.34], [-1.57, -3.33, 21.34], [-3.14, -5.52, 21.79], [-3.14, -3.68, 22.61], [0.0, 0.0, 22.61], [-3.14, -1.84, 23.42], [-7.86, -7.01, 23.88], [-7.86, -4.03, 23.88], [-6.28, -5.52, 25.06], [-1.57, -1.84, 25.08], [-3.14, -0.35, 26.26], [-3.14, -3.33, 26.26], [-7.86, -5.52, 26.71], [-7.86, -3.68, 27.52], [-7.86, -7.34, 27.53], [-1.52, -1.85, 28.35], [-6.28, -6.98, 28.8], [-6.31, -4.05, 28.73], [-7.42, -5.41, 30.3], [-3.15, -1.68, 29.86], [-1.63, -0.48, 31.18], [-5.57, -4.01, 31.19], [-0.06, -0.08, 32.46], [-7.91, -6.82, 33.58], [-7.09, -4.75, 54.74], [-3.93, -5.91, 54.68], [-5.27, -7.1, 53.36], [-5.37, -0.76, 53.11], [-2.14, -2.03, 53.39], [-7.06, -3.18, 52.0], [-3.86, -4.43, 51.81], [-2.23, -0.83, 50.26], [-8.6, -6.82, 50.16], [-3.7, -5.72, 48.81], [-6.87, -4.57, 48.76], [-3.71, -3.43, 48.68], [-2.31, -2.31, 47.36], [-5.38, -0.98, 47.28], [-3.81, -4.65, 45.68], [-7.03, -5.99, 45.61], [-8.43, -7.1, 44.28], [-2.16, -0.89, 44.21], [-5.28, -2.04, 44.15], [-3.89, -3.15, 42.82], [-6.96, -4.49, 42.74], [-5.38, -0.81, 41.14], [-5.46, -6.83, 41.07], [-6.85, -5.72, 39.73], [-3.73, -4.57, 39.68], [-6.86, -3.43, 39.6], [-5.42, -2.31, 38.36], [-2.19, -0.94, 38.28], [-6.87, -4.4, 36.34], [-3.83, -5.64, 36.43], [-5.13, -6.83, 35.19], [-5.1, -0.78, 35.57], [-1.93, -1.68, 35.14], [-6.87, -2.27, 33.48], [-3.96, -3.89, 33.03]], "largest_force_eV_per_A": 0.077}, "notes_on_the_results": {"warnings": ["The slab of CaPtO₃ carries a field, by which its levels are put 0.26 eV higher at the interface than in its middle. The values are less sure for that.", "Alone, the slab of CaPtO₃ has states deep in its gap, as a face that isn't fully reconstructed does. Its bare levels, the dipole and the work may therefore be far from a real surface's, and so may the line-up where the crystals hardly bond.", "The joined cell has rearranged, moving an atom of O in CaPtO₃ by 1.7 Å, and another search could end elsewhere."]}, "run_times": ["structure search with the learned potential PET-MAD and D3 (135 atoms): 367 s on 16 vCPUs (AMD EPYC).", "r²SCAN+rVV10 potentials and edges of a bulk crystal in our DFT code, 2 runs (10 to 14 atoms): 5 to 18 s each on 16 vCPUs (AMD EPYC, Intel Xeon).", "HSE06 band edges of a bulk crystal in our DFT code, 2 runs (10 to 14 atoms): 6 to 19 s each on 16 vCPUs (AMD EPYC).", "r²SCAN+rVV10 relaxation of a slab in our DFT code, 6 runs (35 to 135 atoms): 38 to 901 s each on 16 vCPUs (AMD EPYC, Intel Xeon).", "r²SCAN+rVV10 single point of a slab in our DFT code, 7 runs (35 to 135 atoms): 30 to 540 s each on 16 vCPUs (AMD EPYC, Intel Xeon).", "r²SCAN+rVV10 relaxation of a slab in our DFT code (135 atoms): 1,959 s on 16 vCPUs (Intel Xeon)."]}